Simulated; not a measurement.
{"material": "Pm-3m SrZrO₃(110) on F-43m GaAs(110)", "family": "junctions of semiconductors and insulators", "design": {"substrate": "GaAs", "film": "SrZrO3 Pm-3m", "fit": 1}, "method": "One abrupt interface between two stoichiometric slabs in vacuum, at 0 K, with the film strained to the substrate. Indices are on the axes of each space group's standard setting. Each crystal was relaxed beforehand in r²SCAN+rVV10 in VASP. The learned potential PET-MAD ranked its faces and endings, and with D3 chose the arrangement, and but for magnetic metals and some other magnets set the film's thinning and inner displacements and each slab's far face, which DFT holds as they are. r²SCAN+rVV10 in our DFT code (PAW, 480 eV, dipole correction) relaxed up to 6 Å on each side of the interface, and the same atoms of each slab alone, for up to three pairs of endings. The values are those of the pair with the highest work of separation less the cost of its two cuts, which is the potential's less what the bare slabs gain in DFT. Band edges are those of the unstrained bulk crystals in HSE06, plus any spin–orbit shift from r²SCAN in VASP, lined up by the atoms' potentials in each slab's middle, and followed to the interface along any field there.", "check_against_measurements": {"summary": "The valence offsets were compared with published measurements on 103 pairs, whatever face was measured, and the conduction offsets on 40, many of them derived from measured gaps. They were 0.91 and 0.93 eV off (root mean square). Half of the valence offsets were within 0.38 eV, but 19 missed by over 1 eV, and the worst by 3.9 eV. Sorted afterwards, those with a face that is said to be made neutral by a partly filled plane, or with a warning of a field, did no better than predicting no change, and those with a gap of over 6 eV were about 1.2 eV off. The work and the dipole are unchecked. About a fifth of the library was added after this comparison: most of its magnets, ordered alloys and semimetals, every crystal of over 24 atoms, and those with Pr, Nd or a noble gas.", "properties": {"valence offset": {"bar": "missed, with a mean error in a change of 0.92 eV, against a bar of 0.35 and 1.76 for predicting no change", "least_change_taken_as_resolved": "0.95 eV"}, "conduction offset": {"bar": "missed, with a mean error in a change of 0.70 eV, against a bar of 0.35 and 1.42 for predicting no change", "least_change_taken_as_resolved": "0.95 eV"}}}, "known_limit": "Our DFT code often warns that a k-mesh, which is shifted off Γ, lacks the crystal's symmetry. For 107 bulk crystals with that warning, the HSE06 gaps were within 0.1 eV of VASP's. Its effect on the slabs is untested.", "warnings": ["Nothing tests how far the two crystals would react in time, or whether this interface could be grown. Other faces, endings or oxygen contents can give very different values."], "caution": "Some of these results are doubtful; see the notes after them.", "substrate": {"formula": "GaAs", "space_group": "F-43m", "lattice_lengths_A": [5.65, 5.65, 5.65], "face": "(110)", "cells_in_the_ending": 1, "outer_planes_before_relaxing": "GaAs, GaAs at 2.0 Å", "on_the_relaxed_bare_face": "each element's outermost atom lies at a depth of 0.0 Å for As and 0.7 Å for Ga", "hse06_gap_eV": 1.31, "r2scan_rvv10_gap_without_spin_orbit_coupling_eV": 1.02, "spin_orbit_coupling_included": true, "bare_ionisation_energy_eV": 5.17, "bare_electron_affinity_eV": 3.87}, "film": {"formula": "SrZrO3", "space_group": "Pm-3m", "lattice_lengths_A": [4.14, 4.14, 4.14], "face": "(110)", "cells_in_the_ending": 1, "outer_planes_before_relaxing": "O, SrZrO at 1.5 Å, O₂ at 2.9 Å (the cut goes through a plane of O₂, and leaves it partly filled, with O)", "on_the_relaxed_bare_face": "each element's outermost atom lies at a depth of 0.0 Å for O, 0.9 Å for Zr and 0.9 Å for Sr", "note": "The lattice lengths are the unstrained crystal's, and the bare levels the strained film's.", "hse06_gap_eV": 4.85, "r2scan_rvv10_gap_without_spin_orbit_coupling_eV": 3.9, "spin_orbit_coupling_included": true, "bare_ionisation_energy_eV": 7.35, "bare_electron_affinity_eV": 2.5}, "fit": "1 cell of SrZrO₃(110) on 1 of GaAs(110), with [001] along [1-10], in 22.6 Å² and 59 atoms; the film is strained by −3.5% and −3.5% in the plane and +2.7% along its normal", "values": {"valence_offset_eV": -3.16, "conduction_offset_eV": 0.38, "work_of_separation_J_per_m2": 1.36, "shortest_distance_across_A": 1.89, "interface_dipole_eV": -0.98, "alignment": "straddling (type I), with the lower conduction edge in GaAs and the higher valence edge in GaAs"}, "standard_errors": {}, "definitions": {"valence_offset_eV": "The film's valence edge less the substrate's.", "conduction_offset_eV": "The film's conduction edge less the substrate's.", "work_of_separation_J_per_m2": "The energy to part the interface into two relaxed slabs, with the film still strained.", "shortest_distance_across_A": "The shortest distance between an atom of the substrate and one of the film.", "interface_dipole_eV": "How far joining raises the film's levels against the substrate's, from where a common vacuum level puts them."}, "search": ["the learned potential PET-MAD, with D3's dispersion, relaxed 32 placings, and has a work of separation of 1.29 J/m² for this one", "GaAs ends, before relaxing and in one cell of its face, in GaAs, GaAs at 2.0 Å", "SrZrO₃ ends, before relaxing and in one cell of its face, in O, SrZrO at 1.5 Å, O₂ at 2.9 Å (the cut goes through a plane of O₂, and leaves it partly filled, with O)"], "other_endings": [], "bonding": "shortest distance across 1.89 Å (O–Ga, the film's atom first); contacts within 1.17 times their covalent radii and 0.7 Å of both atoms' shortest: O–Ga 4.4 per nm² at 1.89 Å, Sr–As 4.4 per nm² at 3.08 Å", "structure": {"cell_A": [[3.995, 0.0, 0.0], [0.0, 5.65, 0.0], [0.0, 0.0, 57.6]], "symbols": "Ga As Ga As Ga As Ga As Ga As Ga As Ga As Ga As Ga As Ga As Ga As Ga As O Sr Zr O O O Sr Zr O O O Sr Zr O O O Sr Zr O O O Sr Zr O O O Sr Zr O O O Sr Zr O O", "substrate_atoms": 24, "positions_from_the_learned_potential_A": [[1.99, 2.42, 7.65], [3.99, 1.23, 6.98], [3.99, 0.01, 9.13], [1.99, 4.25, 9.23], [2.0, 2.81, 11.23], [3.99, 1.39, 11.2], [0.0, 0.0, 13.21], [2.0, 4.24, 13.21], [2.0, 2.82, 15.21], [0.0, 1.41, 15.21], [0.0, 0.0, 17.2], [2.0, 4.24, 17.2], [2.0, 2.82, 19.2], [0.0, 1.41, 19.2], [0.0, 0.0, 21.2], [2.0, 4.24, 21.2], [2.0, 2.82, 23.2], [0.0, 1.41, 23.2], [0.0, 5.64, 25.19], [2.0, 4.23, 25.2], [2.0, 2.83, 27.21], [0.0, 1.42, 27.16], [3.98, 5.58, 29.06], [2.0, 4.09, 29.28], [3.92, 0.65, 50.62], [1.92, 5.28, 49.68], [3.92, 2.36, 49.74], [1.92, 2.84, 50.07], [3.92, 4.16, 48.42], [3.92, 1.47, 47.96], [1.92, 2.47, 46.56], [3.92, 5.35, 46.78], [1.92, 5.46, 46.74], [3.92, 1.15, 45.23], [3.92, 3.97, 45.23], [1.92, 5.38, 43.73], [3.92, 2.56, 43.73], [1.92, 2.56, 43.73], [3.92, 3.97, 42.22], [3.92, 1.15, 42.22], [1.92, 2.56, 40.72], [3.92, 5.38, 40.72], [1.92, 5.38, 40.72], [3.92, 1.15, 39.22], [3.92, 3.97, 39.22], [1.92, 5.38, 37.72], [3.92, 2.56, 37.72], [1.92, 2.56, 37.72], [3.92, 3.97, 36.21], [3.92, 1.15, 36.21], [1.92, 2.58, 34.8], [3.92, 5.42, 34.7], [1.92, 5.21, 34.65], [3.91, 1.49, 33.52], [3.92, 4.4, 32.85], [1.92, 5.62, 31.96], [3.91, 2.63, 31.79], [1.92, 2.53, 32.22], [3.94, 0.95, 30.64]], "relaxed_positions_A": [[1.99, 2.42, 7.65], [3.99, 1.23, 6.98], [3.99, 0.01, 9.13], [1.99, 4.25, 9.23], [2.0, 2.81, 11.23], [3.99, 1.39, 11.2], [0.0, 0.0, 13.21], [2.0, 4.24, 13.21], [2.0, 2.82, 15.21], [0.0, 1.41, 15.21], [0.0, 0.0, 17.2], [2.0, 4.24, 17.2], [2.0, 2.82, 19.2], [0.0, 1.41, 19.2], [0.0, 0.0, 21.2], [2.0, 4.24, 21.2], [2.0, 2.82, 23.2], [0.0, 1.41, 23.2], [-0.0, 5.64, 25.18], [1.99, 4.23, 25.21], [1.99, 2.82, 27.22], [-0.0, 1.41, 27.16], [3.97, 5.58, 29.08], [1.99, 4.09, 29.31], [3.93, 0.66, 50.63], [1.93, 5.28, 49.69], [3.93, 2.37, 49.75], [1.93, 2.85, 50.08], [3.93, 4.17, 48.43], [3.93, 1.48, 47.97], [1.93, 2.48, 46.56], [3.93, 5.36, 46.79], [1.93, 5.47, 46.74], [3.93, 1.15, 45.23], [3.93, 3.98, 45.23], [1.93, 5.39, 43.73], [3.93, 2.57, 43.73], [1.93, 2.57, 43.73], [3.93, 3.98, 42.23], [3.93, 1.15, 42.23], [1.93, 2.57, 40.73], [3.93, 5.39, 40.73], [1.93, 5.39, 40.73], [3.93, 1.15, 39.22], [3.93, 3.98, 39.22], [1.93, 5.39, 37.72], [3.93, 2.57, 37.72], [1.93, 2.57, 37.72], [3.93, 3.98, 36.22], [3.93, 1.15, 36.22], [1.93, 2.59, 34.8], [3.93, 5.44, 34.69], [1.93, 5.2, 34.68], [3.92, 1.51, 33.54], [3.93, 4.44, 32.84], [1.93, 5.66, 31.96], [3.92, 2.66, 31.79], [1.93, 2.55, 32.24], [3.94, 0.99, 30.64]], "largest_force_eV_per_A": 0.036}, "notes_on_the_results": {"warnings": ["In the slab of SrZrO₃, the elements' potentials have shifted from the bulk's by amounts that differ by 0.41 eV, and their mean places its edges.", "SrZrO₃'s bare levels, and so the dipole, are those of its partly filled plane, and may be far from a real surface's. So may the line-up, where the crystals hardly bond."]}, "run_times": ["structure search with the learned potential PET-MAD and D3 (59 atoms): 145 s on 16 vCPUs (AMD EPYC).", "r²SCAN+rVV10 potentials and edges of a bulk crystal in our DFT code, 2 runs (2 to 5 atoms): 4 to 9 s each on 16 vCPUs (AMD EPYC, Intel Xeon).", "HSE06 band edges of a bulk crystal in our DFT code, 2 runs (2 to 5 atoms): 7 to 11 s each on 16 vCPUs (AMD EPYC, Intel Xeon).", "r²SCAN+rVV10 relaxation of a slab in our DFT code, 3 runs (24 to 59 atoms): 28 to 196 s each on 16 vCPUs (AMD EPYC, Intel Xeon).", "r²SCAN+rVV10 single point of a slab in our DFT code, 3 runs (24 to 59 atoms): 16 to 157 s each on 16 vCPUs (AMD EPYC, Intel Xeon)."]}